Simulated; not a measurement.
{"formula": "SrIrCl6", "space_group": "C2/c", "property": "magnetic ground state among collinear orders", "method": {"name": "r²SCAN+rVV10", "program": "The DFT code, and the DFT code for spin–orbit coupling, in r²SCAN's locally collinear form", "known_error": "On oxides and halides that come out as metals without a U in our tests, it told rightly whether a magnet has a net moment or is an antiferromagnet in 25 of 44, and gave moments to 32 of 38 that have no magnetic order. Its competing phases and elements may have used any of our builds. Put on one zero, their energies agreed within 0.13 meV per atom in nine of ten, but about one magnetic run in fifty ended in another state."}, "notes": ["The moments are spins alone, and a site's is that within a sphere whose radius is about 0.4 of its atom's shortest bond. That holds only a third to three quarters of a 4d or 5d ion's spin.", "A label such as Cl1 counts that element's sites, in the structure's order.", "The values with spin–orbit coupling rest on a further run, with no atom moved and the spins started along c. All the others leave it out.", "The ground state's two gaps alone don't show whether spin–orbit coupling has inverted the bands.", "Without a U, r²SCAN+rVV10 can turn an insulating oxide or halide with moments into a metal.", "The magnetic orders were compared without spin–orbit coupling, which is strong on Ir, and can change which is lowest.", "r²SCAN+rVV10 can give a metal moments that are too large, or that the real one lacks, and can choose the wrong order."], "caution": "Some of these results are doubtful; see the notes after them.", "structure": {"cell": {"a": 9.258, "b": 8.09, "c": 10.399, "beta": 94.68}, "sites": [["Sr", "4e", 0, 0.525, 0.25], ["Ir", "4c", 0.25, 0.25, 0], ["Cl", "8f", 0.0218, 0.1738, 0.9173], ["Cl", "8f", 0.1813, 0.4729, 0.503], ["Cl", "8f", 0.1857, 0.2131, 0.2117]], "relaxed_in": "r²SCAN+rVV10", "starting_structure": "a guess, made by putting other elements into another crystal's structure, and relaxing or resizing it with learned potentials"}, "values": {"magnetic_order": "ferromagnetic", "kind_of_order_is_decided_in_this_method": false, "net_moment_μB_per_formula_unit": 1.0, "magnetisation_T": 0.06, "site_moments_μB": {"Ir": 0.48, "Cl1": 0.1, "Cl2": 0.04}, "spin_polarisation_at_fermi_level_percent": -98, "whole_band_gap_of_the_insulating_spin_eV": 2.36, "with_spin_orbit": {"sizes_of_spin_moments_μB": {"Ir": 0.05}, "net_spin_moment_μB_per_formula_unit": 0.11}, "without_it_on_the_same_k_points": {"sizes_of_spin_moments_μB": {"Ir": 0.49}, "net_spin_moment_μB_per_formula_unit": 1.0}, "list_of_orders": [{"order": "parallel spins", "energy_meV_per_magnetic_atom": 0}, {"order": "spins opposed in none of the Ir–Ir pairs at 6.15 Å, half at 6.59 Å and half at 6.67 Å", "energy_meV_per_magnetic_atom": 4.0}, {"order": "spins opposed in all of the Ir–Ir pairs at 6.15 Å, all at 6.59 Å and none at 6.67 Å", "energy_meV_per_magnetic_atom": 7.0}, {"order": "spins opposed in half of the Ir–Ir pairs at 6.15 Å, half at 6.59 Å and none at 6.67 Å", "energy_meV_per_magnetic_atom": 7.3}]}, "ground_state": {"method": "r²SCAN+rVV10", "program": "The DFT code, and the DFT code for spin–orbit coupling, in r²SCAN's locally collinear form", "energy_above_hull_meV_per_atom": 0}, "notes_on_the_results": {"notes": ["By their coarse meshes of k-points, the list's energies can be several meV off.", "The polarisation is averaged over about 0.1 eV, and is negative since it favours the minority spin.", "The magnetic order is undecided, since the lowest states are too close to rank with confidence. One of them has opposed spins and no net moment, and the values are for another.", "This is the lowest state found from 11 collinear starts. The list's distances and energies, per Ir, are from rougher runs with fewer k-points, on the structure relaxed from parallel spins. With the two compared states relaxed and with the full k-points, the best other state (spins opposed in half of the pairs at 6.15 Å, half at 6.59 Å and all at 6.67 Å) lies 2.5 meV per Ir higher. The list leaves out further states, from +8.0 up.", "It is a half-metal, with its gap in the majority spin.", "The run with the coupling has a gap of 0.17 eV, and the ground state has none without it, where one under 0.05 eV counts as none.", "With spin–orbit coupling, Ir's spin density can point many ways within each atom, and r²SCAN has no unique form for that. The run with it takes the locally collinear form, which follows the spin's direction at each point. The gap and Ir's spin can depend strongly on that choice, and on the code. The projected form, which is the DFT code's default and takes only the spin along one axis, tends to give narrower gaps, and the multicollinear form wider ones. None is known to be the most accurate.", "The integral of the spin density's size, whatever its direction, is 1.03 μB per formula unit with the coupling and 1.07 without it."]}}